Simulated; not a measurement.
{"material": "Fddd TiGe₂(111) on P4₂/mcm AgTaF₆(001)", "family": "metals on semiconductors and insulators", "design": {"substrate": "AgTaF6", "film": "TiGe2", "fit": 1}, "method": "One abrupt interface between two stoichiometric slabs in vacuum, at 0 K, with the film strained to the substrate. Indices are on the axes of each space group's standard setting. Each crystal was relaxed beforehand in r²SCAN+rVV10 in VASP. The learned potential PET-MAD ranked its faces and endings, and with D3 chose the arrangement, and but for magnetic metals and some other magnets set the film's thinning and inner displacements and each slab's far face, which DFT holds as they are. r²SCAN+rVV10 in our DFT code (PAW, 480 eV, dipole correction) relaxed up to 6 Å on each side of the interface, and the same atoms of each slab alone, for up to three pairs of endings. The values are those of the pair with the highest work of separation less the cost of its two cuts, which is the potential's less what the bare slabs gain in DFT. Band edges are those of the unstrained bulk crystals in HSE06, plus any spin–orbit shift from r²SCAN in VASP, lined up by the atoms' potentials in each slab's middle, and followed to the interface along any field there.", "check_against_measurements": {"summary": "The barriers were compared with published measurements on 249 pairs, whatever face was measured and with a pair's two barriers related by its measured gap, and were 0.45 eV off for electrons and 0.53 for holes (root mean square), with the largest misses on wide gaps. Their differences between two substrates under one metal beat predicting none, though for electrons only narrowly without the gaps of over 5 eV, but those between two metals on one substrate didn't: they were 0.44 eV off against 0.38, though 70% of those measured at 0.2 eV or more had the right sign. The works were compared with those of 62 pairs, mostly from liquid drops on ceramics or glass and then raised by 28% (the median by which the solid metals' calculated surface energies exceed their liquids' measured surface tensions), and were 0.76 J/m² too high on average, most of all on nitrides, SiC and diamond, and their differences were worse than predicting none (1.04 against 0.54 J/m²). The dipole is unchecked. Where two metals' barriers were calculated to differ by 0.65 eV or more, the measured difference was typically a third of that, so a ranking of metals is the calculation's, and may not hold in real contacts. The 25 electron barriers that were calculated at 0.6 eV or less, with 1.5 eV or more for holes, were 0.5 eV too low on average. About a fifth of the library was added after this comparison: most of its magnets, ordered alloys and semimetals, every crystal of over 24 atoms, and those with Pr, Nd or a noble gas. Eleven electron barriers with those metals, seven of them Cr's, were then 0.77 eV off, or 0.43 without Cr on BN, which was 2.2 eV too low. Three more were stopped unfinished.", "properties": {"electron barrier": {"bar": "missed, with an error in a change of substrate of 0.63 eV, against a bar of 0.40 and 1.31 for predicting no change", "least_change_taken_as_resolved": "0.65 eV"}, "hole barrier": {"bar": "missed, with an error in a change of substrate of 0.80 eV, against a bar of 0.40 and 1.71 for predicting no change", "least_change_taken_as_resolved": "0.8 eV"}}, "failed": {"a barrier's change between two metals on one substrate": "an error of 0.44 eV, against a bar of 0.40 and 0.38 for predicting no change", "work of separation": "an error in a change of 1.04 J/m², against a bar of 0.45 and 0.54 for predicting no change"}}, "known_limit": "Against measurements of liquid metals on crystals with a gap, this method's works of separation did worse than predicting no change. They are those of ideal, clean faces, and can be many times the measured ones, above all on diamond, SiC and nitrides.", "warnings": ["Nothing tests how far the two crystals would react in time, or whether this interface could be grown. Other faces, endings or oxygen contents can give very different values."], "caution": "Some of these results are doubtful; see the notes after them.", "substrate": {"formula": "AgTaF6", "space_group": "P4_2/mcm", "lattice_lengths_A": [4.951, 4.951, 9.277], "face": "(001)", "cells_in_the_ending": 2, "outer_planes_before_relaxing": "Ag, F₄ at 1.0 Å, Ta₂F₄ at 2.3 Å", "on_the_relaxed_bare_face": "each element's outermost atom lies at a depth of 0.0 Å for F, 0.3 Å for Ag and 1.5 Å for Ta", "hse06_gap_eV": 5.2, "r2scan_rvv10_gap_without_spin_orbit_coupling_eV": 3.81, "spin_orbit_coupling_included": true, "bare_ionisation_energy_eV": 8.25, "bare_electron_affinity_eV": 3.05}, "film": {"formula": "TiGe2", "space_group": "Fddd", "lattice_lengths_A": [5.016, 8.589, 8.74], "face": "(111)", "cells_in_the_ending": 1, "outer_planes_before_relaxing": "Ge, Ge at 1.0 Å, Ti at 1.3 Å, Ti at 2.3 Å", "on_the_relaxed_bare_face": "each element's outermost atom lies at a depth of 0.0 Å for Ge and 1.1 Å for Ti", "note": "The lattice lengths are the unstrained crystal's, and the bare levels the strained film's.", "bare_work_function_eV": 4.46}, "fit": "4 cells of TiGe₂(111) on 4 of AgTaF₆(001), with [1-10] along [100], in 98.0 Å² and 200 atoms; the film is strained by +1.5% and −0.5% in the plane and −0.2% along its normal", "values": {"electron_barrier_eV": 2.35, "hole_barrier_eV": 2.85, "work_of_separation_J_per_m2": 0.71, "shortest_distance_across_A": 2.47, "interface_dipole_eV": -0.95}, "standard_errors": {}, "definitions": {"electron_barrier_eV": "The substrate's conduction edge less the Fermi level.", "hole_barrier_eV": "The Fermi level less the substrate's valence edge.", "work_of_separation_J_per_m2": "The energy to part the interface into two relaxed slabs, with the film still strained.", "shortest_distance_across_A": "The shortest distance between an atom of the substrate and one of the film.", "interface_dipole_eV": "How far joining raises the film's levels against the substrate's, from where a common vacuum level puts them."}, "search": ["the learned potential PET-MAD, with D3's dispersion, relaxed 32 placings, and has a work of separation of 0.73 J/m² for this one", "AgTaF₆(001) is made neutral by a partly filled outer plane, and ends, before relaxing and in 2 cells of its face, in Ag, F₄ at 1.0 Å, Ta₂F₄ at 2.3 Å", "TiGe₂ ends, before relaxing and in one cell of its face, in Ge, Ge at 1.0 Å, Ti at 1.3 Å, Ti at 2.3 Å"], "other_endings": [], "bonding": "shortest distance across 2.47 Å (Ge–F, the film's atom first); contacts within 1.17 times their covalent radii and 0.7 Å of both atoms' shortest: Ge–Ag 4.1 per nm² at 2.55–2.68 Å, Ti–Ag 3.1 per nm² at 2.82–3.09 Å", "structure": {"cell_A": [[4.951, 0.0, 0.0], [0.0, 19.803, 0.0], [0.0, 0.0, 43.2]], "symbols": "Ag F F F F Ta F F Ta F F F F F F Ag Ag F F F F Ta F F Ta F F F F F F Ag Ag F F F F Ta F F Ta F F F F F F Ag Ag F F F F Ta F F Ta F F F F F F Ag Ag F F F F Ta F F Ta F F F F F F Ag Ag F F F F Ta F F Ta F F F F F F Ag Ag F F F F Ta F F Ta F F F F F F Ag Ag F F F F Ta F F Ta F F F F F F Ag Ge Ge Ti Ti Ge Ge Ge Ge Ti Ti Ge Ge Ge Ge Ti Ti Ge Ge Ge Ge Ti Ti Ge Ge Ge Ge Ti Ti Ge Ge Ge Ge Ti Ti Ge Ge Ge Ge Ti Ti Ge Ge Ge Ge Ti Ti Ge Ge Ge Ge Ti Ti Ge Ge Ge Ge Ti Ti Ge Ge Ge Ge Ti Ti Ge Ge Ge Ge Ti Ti Ge Ge", "substrate_atoms": 128, "positions_from_the_learned_potential_A": [[4.94, 19.77, 6.75], [3.44, 8.21, 6.71], [1.56, 6.42, 6.81], [3.38, 3.41, 6.82], [1.52, 1.6, 6.74], [2.57, 7.23, 8.15], [1.3, 8.68, 8.31], [3.93, 5.93, 8.23], [2.38, 2.61, 8.17], [1.01, 3.9, 8.25], [3.67, 1.17, 8.34], [1.63, 6.36, 9.54], [3.62, 8.28, 9.38], [1.35, 1.55, 9.41], [3.32, 3.49, 9.55], [4.92, 19.78, 10.56], [4.94, 4.94, 10.53], [1.52, 8.39, 11.52], [3.44, 6.47, 11.52], [1.52, 3.44, 11.52], [3.44, 1.52, 11.52], [2.48, 7.43, 12.86], [3.83, 8.78, 12.86], [1.12, 6.07, 12.86], [2.48, 2.48, 12.86], [3.83, 3.83, 12.86], [1.12, 1.12, 12.86], [3.44, 6.47, 14.2], [1.52, 8.39, 14.2], [3.44, 1.52, 14.2], [1.52, 3.44, 14.2], [0.0, 0.0, 15.18], [0.0, 4.95, 15.18], [3.44, 8.39, 16.16], [1.52, 6.47, 16.16], [3.44, 3.44, 16.16], [1.52, 1.52, 16.16], [2.48, 7.43, 17.5], [1.12, 8.78, 17.5], [3.83, 6.07, 17.5], [2.48, 2.48, 17.5], [1.12, 3.83, 17.5], [3.83, 1.12, 17.5], [1.51, 6.49, 18.85], [3.36, 8.41, 18.88], [1.58, 1.57, 18.93], [3.42, 3.49, 18.81], [4.94, 0.01, 19.75], [0.18, 4.72, 19.81], [1.48, 7.87, 21.21], [3.72, 6.39, 20.84], [1.83, 3.66, 21.05], [3.9, 1.81, 20.87], [3.0, 7.46, 22.23], [3.93, 8.99, 21.62], [2.12, 5.92, 22.96], [2.78, 2.5, 22.26], [4.06, 3.92, 22.46], [1.56, 1.1, 21.91], [4.56, 7.0, 23.28], [2.43, 8.42, 23.79], [3.71, 1.53, 23.6], [1.68, 3.18, 23.68], [0.58, 5.48, 24.69], [4.94, 9.87, 6.75], [3.44, 18.12, 6.71], [1.56, 16.32, 6.81], [3.38, 13.31, 6.82], [1.52, 11.5, 6.74], [2.57, 17.13, 8.15], [1.3, 18.58, 8.31], [3.93, 15.83, 8.23], [2.38, 12.51, 8.17], [1.01, 13.8, 8.25], [3.67, 11.07, 8.34], [1.63, 16.26, 9.54], [3.62, 18.18, 9.38], [1.35, 11.45, 9.41], [3.32, 13.4, 9.55], [4.92, 9.88, 10.56], [4.94, 14.84, 10.53], [1.52, 18.29, 11.52], [3.44, 16.37, 11.52], [1.52, 13.34, 11.52], [3.44, 11.42, 11.52], [2.48, 17.33, 12.86], [3.83, 18.68, 12.86], [1.12, 15.97, 12.86], [2.48, 12.38, 12.86], [3.83, 13.73, 12.86], [1.12, 11.02, 12.86], [3.44, 16.37, 14.2], [1.52, 18.29, 14.2], [3.44, 11.42, 14.2], [1.52, 13.34, 14.2], [0.0, 9.9, 15.18], [0.0, 14.85, 15.18], [3.44, 18.29, 16.16], [1.52, 16.37, 16.16], [3.44, 13.34, 16.16], [1.52, 11.42, 16.16], [2.48, 17.33, 17.5], [1.12, 18.68, 17.5], [3.83, 15.97, 17.5], [2.48, 12.38, 17.5], [1.12, 13.73, 17.5], [3.83, 11.02, 17.5], [1.5, 16.32, 18.79], [3.36, 18.25, 18.93], [1.58, 11.44, 18.9], [3.4, 13.4, 18.82], [0.29, 9.66, 19.69], [0.08, 14.75, 19.87], [1.1, 17.96, 20.8], [3.25, 16.16, 20.94], [1.64, 13.22, 21.05], [3.96, 11.64, 20.71], [2.24, 17.25, 22.13], [3.46, 18.66, 21.96], [1.0, 15.74, 22.28], [2.75, 12.07, 22.09], [3.78, 13.67, 22.48], [1.64, 10.6, 21.7], [3.26, 16.47, 23.58], [1.22, 18.11, 23.48], [3.8, 11.16, 23.37], [1.58, 12.47, 23.6], [4.86, 14.85, 24.2], [0.19, 0.58, 36.49], [1.64, 18.18, 35.83], [2.72, 0.78, 35.43], [0.28, 2.78, 34.53], [0.28, 0.13, 34.05], [2.73, 2.15, 33.23], [2.74, 19.3, 32.91], [0.24, 1.51, 31.89], [0.24, 18.66, 31.61], [2.69, 0.82, 30.63], [2.67, 17.98, 30.35], [0.2, 0.17, 29.33], [1.42, 2.48, 29.03], [2.66, 19.36, 28.22], [3.89, 1.84, 27.7], [0.24, 18.7, 26.84], [1.32, 1.25, 26.44], [2.76, 19.01, 25.76], [1.43, 5.53, 36.49], [2.87, 3.33, 35.83], [3.96, 5.73, 35.43], [1.52, 7.73, 34.53], [1.51, 5.08, 34.05], [3.97, 7.1, 33.23], [3.98, 4.45, 32.91], [1.47, 6.46, 31.89], [1.48, 3.81, 31.61], [3.92, 5.77, 30.61], [3.91, 3.13, 30.31], [1.42, 5.12, 29.33], [2.66, 7.42, 28.98], [3.88, 4.53, 28.15], [0.18, 6.8, 27.66], [1.45, 3.8, 26.83], [2.59, 6.19, 26.41], [3.92, 3.8, 25.72], [2.67, 10.48, 36.49], [4.11, 8.28, 35.83], [0.24, 10.68, 35.43], [2.76, 12.69, 34.53], [2.75, 10.03, 34.05], [0.25, 12.05, 33.23], [0.26, 9.4, 32.91], [2.71, 11.41, 31.89], [2.71, 8.76, 31.61], [0.21, 10.71, 30.6], [0.18, 8.07, 30.34], [2.65, 10.06, 29.31], [3.88, 12.38, 29.0], [0.16, 9.43, 28.2], [1.37, 11.74, 27.67], [2.66, 8.78, 26.77], [3.75, 11.19, 26.42], [0.22, 9.12, 25.73], [3.91, 15.43, 36.49], [0.4, 13.23, 35.83], [1.48, 15.63, 35.43], [4.0, 17.64, 34.53], [3.99, 14.98, 34.05], [1.49, 17.0, 33.23], [1.5, 14.35, 32.91], [3.95, 16.36, 31.89], [3.95, 13.71, 31.61], [1.46, 15.66, 30.62], [1.42, 13.03, 30.29], [3.89, 15.02, 29.33], [0.18, 17.33, 29.05], [1.42, 14.43, 28.08], [2.64, 16.74, 27.74], [3.98, 13.73, 26.81], [0.07, 16.15, 26.48], [1.68, 13.65, 25.6]], "relaxed_positions_A": [[4.94, 19.77, 6.75], [3.44, 8.21, 6.71], [1.56, 6.42, 6.81], [3.38, 3.41, 6.82], [1.52, 1.6, 6.74], [2.57, 7.23, 8.15], [1.3, 8.68, 8.31], [3.93, 5.93, 8.23], [2.38, 2.61, 8.17], [1.01, 3.9, 8.25], [3.67, 1.17, 8.34], [1.63, 6.36, 9.54], [3.62, 8.28, 9.38], [1.35, 1.55, 9.41], [3.32, 3.49, 9.55], [4.92, 19.78, 10.56], [4.94, 4.94, 10.53], [1.52, 8.39, 11.52], [3.44, 6.47, 11.52], [1.52, 3.44, 11.52], [3.44, 1.52, 11.52], [2.48, 7.43, 12.86], [3.83, 8.78, 12.86], [1.12, 6.07, 12.86], [2.48, 2.48, 12.86], [3.83, 3.83, 12.86], [1.12, 1.12, 12.86], [3.44, 6.47, 14.2], [1.52, 8.39, 14.2], [3.44, 1.52, 14.2], [1.52, 3.44, 14.2], [0.0, 0.0, 15.18], [0.0, 4.95, 15.18], [3.44, 8.39, 16.16], [1.52, 6.47, 16.16], [3.44, 3.44, 16.16], [1.52, 1.52, 16.16], [2.48, 7.43, 17.5], [1.12, 8.78, 17.5], [3.83, 6.07, 17.5], [2.48, 2.48, 17.5], [1.12, 3.83, 17.5], [3.83, 1.12, 17.5], [1.5, 6.48, 18.83], [3.36, 8.41, 18.87], [1.57, 1.56, 18.9], [3.43, 3.49, 18.79], [4.95, 0.0, 19.8], [0.13, 4.76, 19.85], [1.42, 7.86, 21.21], [3.66, 6.4, 20.83], [1.77, 3.59, 20.97], [3.85, 1.8, 20.82], [2.95, 7.45, 22.24], [3.86, 8.99, 21.61], [2.07, 5.92, 22.97], [2.72, 2.47, 22.22], [3.98, 3.9, 22.37], [1.53, 1.04, 21.85], [4.51, 7.0, 23.28], [2.35, 8.45, 23.75], [3.66, 1.5, 23.54], [1.6, 3.16, 23.59], [0.55, 5.64, 24.89], [4.94, 9.87, 6.75], [3.44, 18.12, 6.71], [1.56, 16.32, 6.81], [3.38, 13.31, 6.82], [1.52, 11.5, 6.74], [2.57, 17.13, 8.15], [1.3, 18.58, 8.31], [3.93, 15.83, 8.23], [2.38, 12.51, 8.17], [1.01, 13.8, 8.25], [3.67, 11.07, 8.34], [1.63, 16.26, 9.54], [3.62, 18.18, 9.38], [1.35, 11.45, 9.41], [3.32, 13.4, 9.55], [4.92, 9.88, 10.56], [4.94, 14.84, 10.53], [1.52, 18.29, 11.52], [3.44, 16.37, 11.52], [1.52, 13.34, 11.52], [3.44, 11.42, 11.52], [2.48, 17.33, 12.86], [3.83, 18.68, 12.86], [1.12, 15.97, 12.86], [2.48, 12.38, 12.86], [3.83, 13.73, 12.86], [1.12, 11.02, 12.86], [3.44, 16.37, 14.2], [1.52, 18.29, 14.2], [3.44, 11.42, 14.2], [1.52, 13.34, 14.2], [0.0, 9.9, 15.18], [0.0, 14.85, 15.18], [3.44, 18.29, 16.16], [1.52, 16.37, 16.16], [3.44, 13.34, 16.16], [1.52, 11.42, 16.16], [2.48, 17.33, 17.5], [1.12, 18.68, 17.5], [3.83, 15.97, 17.5], [2.48, 12.38, 17.5], [1.12, 13.73, 17.5], [3.83, 11.02, 17.5], [1.5, 16.3, 18.77], [3.36, 18.25, 18.91], [1.56, 11.43, 18.88], [3.41, 13.4, 18.8], [0.29, 9.64, 19.72], [0.07, 14.76, 19.91], [1.11, 17.93, 20.75], [3.24, 16.14, 20.9], [1.64, 13.24, 20.96], [3.93, 11.63, 20.68], [2.24, 17.23, 22.1], [3.47, 18.63, 21.9], [0.98, 15.74, 22.26], [2.72, 12.09, 22.05], [3.77, 13.68, 22.42], [1.62, 10.61, 21.65], [3.25, 16.46, 23.55], [1.23, 18.13, 23.43], [3.74, 11.19, 23.36], [1.51, 12.53, 23.5], [4.78, 14.78, 24.27], [0.22, 0.59, 36.53], [1.66, 18.19, 35.88], [2.74, 0.78, 35.48], [0.31, 2.79, 34.58], [0.3, 0.14, 34.09], [2.75, 2.16, 33.28], [2.76, 19.31, 32.96], [0.26, 1.52, 31.94], [0.26, 18.67, 31.66], [2.71, 0.84, 30.67], [2.69, 18.0, 30.36], [0.23, 0.16, 29.38], [1.45, 2.44, 29.02], [2.67, 19.38, 28.21], [3.92, 1.85, 27.76], [0.26, 18.73, 26.87], [1.33, 1.28, 26.39], [2.81, 18.98, 25.77], [1.45, 5.54, 36.53], [2.9, 3.34, 35.88], [3.98, 5.74, 35.48], [1.55, 7.74, 34.58], [1.54, 5.09, 34.09], [3.99, 7.11, 33.28], [4.0, 4.46, 32.96], [1.5, 6.47, 31.94], [1.5, 3.82, 31.66], [3.94, 5.78, 30.66], [3.93, 3.15, 30.35], [1.47, 5.11, 29.35], [2.69, 7.41, 29.01], [3.93, 4.53, 28.15], [0.2, 6.82, 27.72], [1.47, 3.81, 26.84], [2.67, 6.22, 26.43], [3.92, 3.79, 25.71], [2.69, 10.49, 36.53], [4.13, 8.29, 35.88], [0.27, 10.69, 35.48], [2.78, 12.69, 34.58], [2.78, 10.04, 34.09], [0.27, 12.06, 33.28], [0.28, 9.41, 32.96], [2.74, 11.42, 31.94], [2.74, 8.77, 31.66], [0.24, 10.73, 30.65], [0.21, 8.09, 30.37], [2.7, 10.06, 29.36], [3.91, 12.33, 29.0], [0.19, 9.46, 28.22], [1.42, 11.74, 27.73], [2.7, 8.82, 26.82], [3.77, 11.25, 26.34], [0.28, 9.18, 25.78], [3.93, 15.44, 36.53], [0.42, 13.24, 35.88], [1.5, 15.64, 35.48], [4.02, 17.65, 34.58], [4.01, 14.99, 34.09], [1.51, 17.01, 33.28], [1.52, 14.36, 32.96], [3.97, 16.37, 31.94], [3.97, 13.72, 31.66], [1.47, 15.68, 30.66], [1.45, 13.05, 30.32], [3.92, 15.01, 29.36], [0.2, 17.31, 29.05], [1.44, 14.44, 28.07], [2.65, 16.73, 27.78], [3.98, 13.77, 26.84], [0.1, 16.19, 26.47], [1.71, 13.74, 25.64]], "largest_force_eV_per_A": 0.05}, "notes_on_the_results": {"warnings": ["AgTaF₆'s bare levels, and so the dipole, are those of its partly filled plane, and may be far from a real surface's. So may the line-up, where the crystals hardly bond.", "The joined cell has rearranged, moving an atom of F in AgTaF₆ by 1.3 Å, and another search could end elsewhere.", "Alone, the slab of AgTaF₆ has rearranged, moving an atom of F by 1.2 Å. Its bare levels are that slab's, and the work is measured against it."]}, "run_times": ["structure search with the learned potential PET-MAD and D3 (200 atoms): 851 s on 16 vCPUs (AMD EPYC).", "r²SCAN+rVV10 potentials and edges of a bulk crystal in our DFT code (16 atoms): 7 s on 16 vCPUs (AMD EPYC).", "HSE06 band edges of a bulk crystal in our DFT code (16 atoms): 9 s on 16 vCPUs (AMD EPYC).", "r²SCAN+rVV10 relaxation of a slab in our DFT code, 3 runs (72 to 200 atoms): 107 to 2,224 s each on 16 vCPUs (AMD EPYC, Intel Xeon).", "r²SCAN+rVV10 single point of a slab in our DFT code (200 atoms): 351 s on 60 vCPUs (Intel Xeon).", "r²SCAN+rVV10 single point of a slab in our DFT code, 2 runs (72 to 128 atoms): 65 to 336 s each on 16 vCPUs (AMD EPYC, Intel Xeon)."]}